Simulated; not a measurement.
{"series": "Adsorption of HfI4 on α-Al₂O₃(0001)", "what_changes": "how the surface is ended", "about": "These values are gathered from the members' own records, and the series may have further members that aren't given here. A pair of members is compared in the methods that have both. The methods disagree on it if two put it in opposite orders, each by more than any stated margin, and it's otherwise too close to tell if one is within that margin. Signs are counted likewise. A percentage is null where the mean size is within the margin. Agreement between methods doesn't show that they're right.", "quantities": [{"quantity": "adsorption energy, in eV", "methods_and_checks": ["Plane-wave PAW DFT, with one adsorbate in a periodic slab's cell. A learned potential proposed the poses, r²SCAN+rVV10 relaxed the best, and the other functionals took its lowest structure, which they relaxed again on metals and left as it was elsewhere, so another form may be lower in them. Each value is for the lowest structure found in which the adsorbate stays whole, counted from the clean slab and the free adsorbate, and is negative for binding. A member that reacted in every start, or in effect in its lowest structure, is missing. Reactions weren't searched for and no barrier was calculated, so a member with no remark on a lower product may be only metastable too. Members can also differ in their cell, as each one's coverage shows, and unlike surfaces in their slab's thickness and in how fully they're ended."], "members": [{"member": "bare α-Al₂O₃(0001)", "note": "0.7 per nm²; Hf bonded to the surface's O at 2.08 Å; the search also met a lower product of a reaction, at -5.23 eV in r²SCAN+rVV10; its class is unchecked against measurements", "r²SCAN+rVV10": -4.04, "rev-vdW-DF2": -3.68, "RPBE-D3": -3.67, "HSE06-D3": -4.74, "ωB97M-V": -4.36}, {"member": "fluorinated α-Al₂O₃(0001), with 15.3 bridging F per nm²", "note": "0.7 per nm²; no bond to the surface; its class is unchecked against measurements", "r²SCAN+rVV10": -0.46, "rev-vdW-DF2": -0.41, "RPBE-D3": -0.54, "HSE06-D3": -0.8, "ωB97M-V": -0.53}, {"member": "hydroxylated α-Al₂O₃(0001), with 15.3 bridging OH per nm²", "note": "0.7 per nm²; Hf bonded to the surface's O at 2.21 Å, hydrogen-bonded; its class is unchecked against measurements", "r²SCAN+rVV10": -2.79, "rev-vdW-DF2": -2.52, "RPBE-D3": -2.45, "HSE06-D3": -3.44, "ωB97M-V": -3.14}], "agreement": {"margin": 0.05, "all methods": {"on_each_member's_sign": {"agree": 3, "disagree": 0}, "on_each_pair's_order": {"agree": 3, "disagree": 0}}, "rev-vdW-DF2 against r²SCAN+rVV10": {"on_each_member's_sign": {"agree": 3, "disagree": 0}, "on_each_pair's_order": {"agree": 3, "disagree": 0}, "mean_difference": 0.227, "mean_absolute_difference_as_percent_of_the_mean_size": 9.3, "mean_absolute_difference_in_changes_between_members_as_percent_of_their_mean_size": 8.7}, "RPBE-D3 against r²SCAN+rVV10": {"on_each_member's_sign": {"agree": 3, "disagree": 0}, "on_each_pair's_order": {"agree": 3, "disagree": 0}, "mean_difference": 0.21, "mean_absolute_difference_as_percent_of_the_mean_size": 10.8, "mean_absolute_difference_in_changes_between_members_as_percent_of_their_mean_size": 12.6}, "HSE06-D3 against r²SCAN+rVV10": {"on_each_member's_sign": {"agree": 3, "disagree": 0}, "on_each_pair's_order": {"agree": 3, "disagree": 0}, "mean_difference": -0.563, "mean_absolute_difference_as_percent_of_the_mean_size": 23.2, "mean_absolute_difference_in_changes_between_members_as_percent_of_their_mean_size": 10.1}, "ωB97M-V against r²SCAN+rVV10": {"on_each_member's_sign": {"agree": 3, "disagree": 0}, "on_each_pair's_order": {"agree": 3, "disagree": 0}, "mean_difference": -0.247, "mean_absolute_difference_as_percent_of_the_mean_size": 10.2, "mean_absolute_difference_in_changes_between_members_as_percent_of_their_mean_size": 7.8}}}]}